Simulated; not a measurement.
{"series": "Wet etching by H₃O⁺ (hydrolysis), with 1 further water molecule: Si–OSiH₃, with OH or CH₃ on the centre", "what_changes": "the number of CH₃ groups on the centre", "about": "These values are gathered from the members' own records, and the series may have further members that aren't given here. A pair of members is compared in the methods that have both. The methods disagree on it if two put it in opposite orders, each by more than any stated margin, and it's otherwise too close to tell if one is within that margin. Signs are counted likewise. A percentage is null where the mean size is within the margin. Agreement between methods doesn't show that they're right.", "quantities": [{"quantity": "the free-energy barrier at 25 °C, in kJ/mol, as the largest rise from the separate reactants, their complex or an intermediate", "methods_and_checks": ["Each cluster is a free molecule, whose name gives the bond that breaks after a dash, or as atoms 1 and 2 of its SMILES, and one step's rate isn't a film's etch rate. The functionals' values are def2-TZVPD single points by PySCF 2.15.1, in SMD water unless another continuum is named, on B3LYP-D4's structures, which a learned potential proposed, and with B3LYP-D4's vibrations. Any CCSD(T) is Psi4 1.11's DLPNO, with MP2's correction to the basis limit and ωB97M-V's solvation. The separate reactants are the cluster alone, and the etchant with its waters, each at 1 mol/L but for water, which is pure. Every method's barrier is along the path whose top is the lowest found by ωB97M-V, though it may start from a minimum beside that path, and every method's highest free energy is on that same path, which needn't be the lowest by the other methods. These calculations missed their check against measurements. ωB97M-V's barriers are 13 kJ/mol (17%) off on average for molecules in water, and order 49 of 53 clearly different pairs rightly, but its differences are about as far off as the measured ones are large. Against films' etch rates it's 27 kJ/mol (30%) off for Si, Ge and their compounds, and 44 (54%) too low for metals' oxides. It orders only 24 of 35 clear pairs of films rightly, and wrongly makes nitride faster than silica in dilute HF, and Ge slower than Si in H₂O₂.", "The continuum alone hydrates a small ion too weakly, so with few waters the separate reactants lie too high, by tens of kJ/mol where there are none, and the levels above them are too low. The barrier can still be much higher, with so little water to carry a proton or hydrate the group that leaves.", "Water's own path also runs in such a bath, so a barrier above water's doesn't mean that this etchant slows the step."], "members": [{"member": "Si(OH)₃–OSiH₃", "note": "Associative.", "ωB97M-V": 75.3, "PBE0-D3(BJ)": 80.1, "r²SCAN-D4": 80.0, "LC-ωPBE-D3(BJ)": 78.2, "CCSD(T)": 79.4, "ωB97M-V in C-PCM": 66.6}, {"member": "Si(CH₃)(OH)₂–OSiH₃", "note": "Associative.", "ωB97M-V": 77.6, "PBE0-D3(BJ)": 82.4, "r²SCAN-D4": 84.5, "LC-ωPBE-D3(BJ)": 81.0, "CCSD(T)": 81.3, "ωB97M-V in C-PCM": 66.9}], "agreement": {"margin": 4.0, "all methods": {"on_each_member's_sign": {"agree": 2, "disagree": 0}, "on_each_pair's_order": {"agree": 0, "disagree": 0, "too_close_to_tell": 1}}, "PBE0-D3(BJ) against ωB97M-V": {"on_each_member's_sign": {"agree": 2, "disagree": 0}, "on_each_pair's_order": {"agree": 0, "disagree": 0, "too_close_to_tell": 1}, "mean_difference": 4.8, "mean_absolute_difference_as_percent_of_the_mean_size": 6.3, "mean_absolute_difference_in_changes_between_members_as_percent_of_their_mean_size": null}, "r²SCAN-D4 against ωB97M-V": {"on_each_member's_sign": {"agree": 2, "disagree": 0}, "on_each_pair's_order": {"agree": 0, "disagree": 0, "too_close_to_tell": 1}, "mean_difference": 5.8, "mean_absolute_difference_as_percent_of_the_mean_size": 7.6, "mean_absolute_difference_in_changes_between_members_as_percent_of_their_mean_size": null}, "LC-ωPBE-D3(BJ) against ωB97M-V": {"on_each_member's_sign": {"agree": 2, "disagree": 0}, "on_each_pair's_order": {"agree": 0, "disagree": 0, "too_close_to_tell": 1}, "mean_difference": 3.15, "mean_absolute_difference_as_percent_of_the_mean_size": 4.1, "mean_absolute_difference_in_changes_between_members_as_percent_of_their_mean_size": null}, "CCSD(T) against ωB97M-V": {"on_each_member's_sign": {"agree": 2, "disagree": 0}, "on_each_pair's_order": {"agree": 0, "disagree": 0, "too_close_to_tell": 1}, "mean_difference": 3.9, "mean_absolute_difference_as_percent_of_the_mean_size": 5.1, "mean_absolute_difference_in_changes_between_members_as_percent_of_their_mean_size": null}, "ωB97M-V in C-PCM against ωB97M-V": {"on_each_member's_sign": {"agree": 2, "disagree": 0}, "on_each_pair's_order": {"agree": 0, "disagree": 0, "too_close_to_tell": 1}, "mean_difference": -9.7, "mean_absolute_difference_as_percent_of_the_mean_size": 12.7, "mean_absolute_difference_in_changes_between_members_as_percent_of_their_mean_size": null}}}, {"quantity": "the path's highest free energy above the separate reactants at 25 °C, in kJ/mol", "methods_and_checks": ["Each cluster is a free molecule, whose name gives the bond that breaks after a dash, or as atoms 1 and 2 of its SMILES, and one step's rate isn't a film's etch rate. The functionals' values are def2-TZVPD single points by PySCF 2.15.1, in SMD water unless another continuum is named, on B3LYP-D4's structures, which a learned potential proposed, and with B3LYP-D4's vibrations. Any CCSD(T) is Psi4 1.11's DLPNO, with MP2's correction to the basis limit and ωB97M-V's solvation. The separate reactants are the cluster alone, and the etchant with its waters, each at 1 mol/L but for water, which is pure. Every method's barrier is along the path whose top is the lowest found by ωB97M-V, though it may start from a minimum beside that path, and every method's highest free energy is on that same path, which needn't be the lowest by the other methods. These calculations missed their check against measurements. ωB97M-V's barriers are 13 kJ/mol (17%) off on average for molecules in water, and order 49 of 53 clearly different pairs rightly, but its differences are about as far off as the measured ones are large. Against films' etch rates it's 27 kJ/mol (30%) off for Si, Ge and their compounds, and 44 (54%) too low for metals' oxides. It orders only 24 of 35 clear pairs of films rightly, and wrongly makes nitride faster than silica in dilute HF, and Ge slower than Si in H₂O₂.", "The continuum alone hydrates a small ion too weakly, so with few waters the separate reactants lie too high, by tens of kJ/mol where there are none, and the levels above them are too low. The barrier can still be much higher, with so little water to carry a proton or hydrate the group that leaves.", "Water's own path also runs in such a bath, so a barrier above water's doesn't mean that this etchant slows the step."], "members": [{"member": "Si(OH)₃–OSiH₃", "ωB97M-V": 75.3, "PBE0-D3(BJ)": 80.1, "r²SCAN-D4": 80.0, "LC-ωPBE-D3(BJ)": 78.2, "CCSD(T)": 79.4, "ωB97M-V in C-PCM": 66.6}, {"member": "Si(CH₃)(OH)₂–OSiH₃", "ωB97M-V": 77.6, "PBE0-D3(BJ)": 82.4, "r²SCAN-D4": 84.5, "LC-ωPBE-D3(BJ)": 81.0, "CCSD(T)": 81.3, "ωB97M-V in C-PCM": 66.9}], "agreement": {"margin": 4.0, "all methods": {"on_each_member's_sign": {"agree": 2, "disagree": 0}, "on_each_pair's_order": {"agree": 0, "disagree": 0, "too_close_to_tell": 1}}, "PBE0-D3(BJ) against ωB97M-V": {"on_each_member's_sign": {"agree": 2, "disagree": 0}, "on_each_pair's_order": {"agree": 0, "disagree": 0, "too_close_to_tell": 1}, "mean_difference": 4.8, "mean_absolute_difference_as_percent_of_the_mean_size": 6.3, "mean_absolute_difference_in_changes_between_members_as_percent_of_their_mean_size": null}, "r²SCAN-D4 against ωB97M-V": {"on_each_member's_sign": {"agree": 2, "disagree": 0}, "on_each_pair's_order": {"agree": 0, "disagree": 0, "too_close_to_tell": 1}, "mean_difference": 5.8, "mean_absolute_difference_as_percent_of_the_mean_size": 7.6, "mean_absolute_difference_in_changes_between_members_as_percent_of_their_mean_size": null}, "LC-ωPBE-D3(BJ) against ωB97M-V": {"on_each_member's_sign": {"agree": 2, "disagree": 0}, "on_each_pair's_order": {"agree": 0, "disagree": 0, "too_close_to_tell": 1}, "mean_difference": 3.15, "mean_absolute_difference_as_percent_of_the_mean_size": 4.1, "mean_absolute_difference_in_changes_between_members_as_percent_of_their_mean_size": null}, "CCSD(T) against ωB97M-V": {"on_each_member's_sign": {"agree": 2, "disagree": 0}, "on_each_pair's_order": {"agree": 0, "disagree": 0, "too_close_to_tell": 1}, "mean_difference": 3.9, "mean_absolute_difference_as_percent_of_the_mean_size": 5.1, "mean_absolute_difference_in_changes_between_members_as_percent_of_their_mean_size": null}, "ωB97M-V in C-PCM against ωB97M-V": {"on_each_member's_sign": {"agree": 2, "disagree": 0}, "on_each_pair's_order": {"agree": 0, "disagree": 0, "too_close_to_tell": 1}, "mean_difference": -9.7, "mean_absolute_difference_as_percent_of_the_mean_size": 12.7, "mean_absolute_difference_in_changes_between_members_as_percent_of_their_mean_size": null}}}]}